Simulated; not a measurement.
{"title": "Cl dissolved in ZrC, between its sites and at its vacancies", "series": ["Cl in conducting carbides, at vacancies", "Cl in conducting carbides, between the sites", "Light impurities in ZrC, at C vacancies", "Light impurities in ZrC, at Zr vacancies", "Light impurities in ZrC, between the sites"], "method": "Plane-wave PAW DFT in VASP 6.6.1, in a neutral periodic cell of the ideal crystal, of fixed size, with no spin–orbit coupling. The supercells have no spin, though PBEsol tested the guest's main structures for a moment. The learned potentials PET-OMat-S 1.0 and PET-MAD-S 1.6 proposed structures and shaped the optimiser's steps, and give none of the values. r²SCAN relaxed them with quicker settings: a coarse 2×2×2 k-mesh, a smearing of 0.2 eV, a cutoff of 400 eV, and softer PAW datasets, some with fewer semicore shells. Those also gave the guest's force constants, by central differences with the host held still. Its final energies are single points at 500 eV, with the recommended or harder datasets, on a 5×5×5 mesh in the coarse mesh's density (Harris's energy), extrapolated from a smearing of 0.1 eV to none. For those each structure was given any symmetry that it had within 0.1 Å, and stretched to those datasets' lattice, which was relaxed at 800 eV. r²SCAN+rVV10, PBEsol and RPBE gave single points at those structures on the coarse mesh, stretched to each one's own lattice (for r²SCAN+rVV10 only to first order, by the pressure), and take r²SCAN's correction for the mesh and its force constants. Each relaxed its own gases and elements.", "search": "Each potential relaxed the guest from starts all over the crystal and within 2.8 Å of each vacancy, and shook the lowest forms. Forms with a neighbour of another element in the vacancy, and the guest at that neighbour's site, were also sought. r²SCAN screened the unlike low ones by single points, and relaxed the likeliest. A lower form can be missed, and the guest meets no other defect or guest. Twenty random cases were searched again, harder and from another seed but with the same potentials. They gave no lower interstitial, and one trap that was 0.04 eV lower. ", "definitions": "A solution energy is that of putting one guest atom in the crystal, in the lowest form found, and is positive where that costs energy. It's static unless it has the zero-point energies, of the guest and the gas alone. At a vacancy the guest may take the empty site or lie beside it, and the removed atom joins its own pure element (diamond; hexagonal close-packed Zr), so those energies are lower in a crystal that is poor in that element, and the sites are not for one equilibrium. A binding energy is that gained when an interstitial guest meets a vacancy that is already there. A solubility is the guests per host atom in equilibrium with 1 bar of each named gas, for an ideal gas and guests that don't meet. Above about −2 it only says how far the guest's activity must fall for the solution to be dilute, and any compound that the guest forms with the host would cap it. Values at a temperature count the guest's own harmonic vibrations and its equivalent places, but not the host's vibrations, expansion, melting or changes of phase, which can be worth a decade or two. A relaxation volume is the defect's swelling of the crystal at a fixed shape: the rise in the cell's pressure times its volume, over the bulk modulus for an even scaling of the perfect crystal. A free crystal's can differ much where the crystal is anisotropic or its atoms shift under pressure, and a small one even in sign. The strain energy is roughly what the even swelling would release, and hasn't been taken off.", "known_errors": "We found no sound measurement for this sort of guest and host, so these values are unchecked. In tests, a still finer mesh moved solution and binding energies by up to 0.07 eV (6%) in eight cases, harder datasets at 600 eV by up to 0.04 eV (1%) in six, and a self-consistent density moved five solution energies by up to 0.03 eV (1%). Seventeen metals' vacancies were within 3% of a second program's. The fine mesh's own correction can be 0.6 eV (20 to 60%), so the other methods, which borrow it, aren't wholly independent. The cell's size wasn't tested. Relaxation volumes come from the coarse mesh, and were up to 12% off for five interstitials, and probably about 20% for copper's vacancy, though one doubtful test gave 50%.", "host": {"name": "ZrC", "structure": "rock salt", "space_group": "Fm-3m (225)", "r²SCAN lattice constants, Å": [4.712, 4.712, 4.712], "r²SCAN bulk modulus, under a uniform stretch with no relaxation, GPa": 230, "supercell": "128 sites, about 13 Å or more from their images", "formation energy, eV per atom": {"r²SCAN": -1.06, "r²SCAN+rVV10": -1.07, "PBEsol": -0.93, "RPBE": -0.92}, "r²SCAN mean Bader charges, e": {"Zr": 1.97, "C": -1.97}}, "forms": {"as an interstitial": {"solution energy, eV": {"from Cl₂ gas": {"static": {"r²SCAN": 2.65, "r²SCAN+rVV10": 2.57, "PBEsol": 2.84, "RPBE": 3.21}, "with zero-point energies": {"r²SCAN": 2.69, "r²SCAN+rVV10": 2.61, "PBEsol": 2.88, "RPBE": 3.26}}, "from HCl, leaving H₂": {"static": {"r²SCAN": 3.62, "r²SCAN+rVV10": 3.54, "PBEsol": 3.77, "RPBE": 4.12}, "with zero-point energies": {"r²SCAN": 3.64, "r²SCAN+rVV10": 3.55, "PBEsol": 3.79, "RPBE": 4.14}}}, "agreement": "r²SCAN, r²SCAN+rVV10, PBEsol and RPBE put the static solution energy from Cl₂ gas from 2.57 to 3.21 eV, a spread of 24% of r²SCAN's value.", "log₁₀ of the solubility in this form": {"under Cl₂": {"100 °C": {"r²SCAN": -40.1, "r²SCAN+rVV10": -38.9, "PBEsol": -42.6, "RPBE": -47.7}, "400 °C": {"r²SCAN": -23.9, "r²SCAN+rVV10": -23.2, "PBEsol": -25.3, "RPBE": -28.1}, "800 °C": {"r²SCAN": -16.2, "r²SCAN+rVV10": -15.8, "PBEsol": -17.2, "RPBE": -19.0}}, "under HCl and H₂": {"100 °C": {"r²SCAN": -53.4, "r²SCAN+rVV10": -52.1, "PBEsol": -55.4, "RPBE": -60.1}, "400 °C": {"r²SCAN": -31.4, "r²SCAN+rVV10": -30.7, "PBEsol": -32.6, "RPBE": -35.2}, "800 °C": {"r²SCAN": -21.1, "r²SCAN+rVV10": -20.7, "PBEsol": -21.9, "RPBE": -23.5}}}, "r²SCAN's lowest form": {"form": "The guest is on a site of C, 0.04 Å from its centre. An atom of C (2.8 Å from the guest) lies off the sites, or shares one.", "guest's nearest atoms' distances, Å": {"Zr": [2.55, 2.55, 2.57, 2.57, 2.57, 2.61], "C": [2.82, 3.13, 3.13, 3.3, 3.3]}, "guest's Bader charge, e": -0.92, "guest's Bader volume, Å³": 17.0, "quanta of the guest's vibrations, meV": [39, 41, 42], "relaxation volume, Å³": 21.4, "strain energy of the fixed cell, eV": 0.2, "atoms around the guest (x y z from it, Å)": "Zr -2.55 0.04 0.00; Zr 0.00 0.04 2.55; Zr 0.01 2.57 -0.01; Zr 0.04 0.11 -2.57; Zr 2.57 0.11 -0.04; Zr -0.30 -2.58 0.30; C 1.17 -2.29 -1.17; C 0.19 -2.28 -2.13; C 2.13 -2.28 -0.19; C 2.35 0.02 2.32; C -2.32 0.02 -2.35; C -2.35 0.04 2.35; C 0.01 2.38 2.34; C -2.34 2.38 -0.01; C 2.36 2.37 -0.02; C 0.02 2.37 -2.36; C -2.44 -2.32 0.02; C -0.02 -2.32 2.44; C 2.41 0.07 -2.41"}, "other low forms": [{"static energy over that form, eV": {"r²SCAN": 0.13, "r²SCAN+rVV10": 0.12, "PBEsol": 0.35, "RPBE": 0.2}, "in r²SCAN": {"form": "The guest is on a site of C, 0.02 Å from its centre. Site with no atom of its own within 0.7 Å: C (3.3 Å from the guest). An atom of C (2.8 Å from the guest) lies off the sites, or shares one. An atom of C (3.8 Å from the guest) lies off the sites, or shares one.", "guest's nearest atoms' distances, Å": {"Zr": [2.54, 2.54, 2.55, 2.56, 2.59, 2.6], "C": [2.84]}, "guest's Bader charge, e": -0.92, "guest's Bader volume, Å³": 17.0, "quanta of the guest's vibrations, meV": [39, 40, 42], "relaxation volume, Å³": 22.6, "strain energy of the fixed cell, eV": 0.22, "atoms around the guest (x y z from it, Å)": "Zr 0.00 -2.54 0.01; Zr 0.00 2.54 0.01; Zr 0.01 0.00 2.55; Zr -2.56 0.00 0.02; Zr -0.32 0.00 -2.57; Zr 2.60 0.00 0.09; C 1.72 0.00 -2.26; C -2.33 0.00 2.36; C -2.35 -2.35 0.02; C -2.35 2.35 0.02; C -0.03 -2.37 -2.34; C -0.03 2.37 -2.34; C 0.01 -2.35 2.36; C 0.01 2.35 2.36; C 2.37 -2.34 0.00; C 2.37 2.34 0.00; C 2.37 0.00 2.35; C -2.49 0.00 -2.33"}}]}, "at the C vacancy": {"lone vacancy's formation energy, eV": {"r²SCAN": 1.14, "r²SCAN+rVV10": 1.21, "PBEsol": 0.97, "RPBE": 0.87}, "solution energy, with the making of the vacancy, eV": {"from Cl₂ gas": {"static": {"r²SCAN": -0.51, "r²SCAN+rVV10": -0.67, "PBEsol": -0.41, "RPBE": 0.21}, "with zero-point energies": {"r²SCAN": -0.46, "r²SCAN+rVV10": -0.62, "PBEsol": -0.36, "RPBE": 0.25}}, "from HCl, leaving H₂": {"static": {"r²SCAN": 0.47, "r²SCAN+rVV10": 0.3, "PBEsol": 0.53, "RPBE": 1.12}, "with zero-point energies": {"r²SCAN": 0.48, "r²SCAN+rVV10": 0.31, "PBEsol": 0.54, "RPBE": 1.13}}}, "binding energy, eV": {"static": {"r²SCAN": 4.3, "r²SCAN+rVV10": 4.45, "PBEsol": 4.21, "RPBE": 3.88}, "with zero-point energies": {"r²SCAN": 4.3, "r²SCAN+rVV10": 4.44, "PBEsol": 4.21, "RPBE": 3.88}}, "agreement": "r²SCAN, r²SCAN+rVV10, PBEsol and RPBE put the static binding energy from 3.88 to 4.45 eV, a spread of 13% of r²SCAN's value.", "log₁₀ of the vacancies per host atom that would trap half of the guests": {"100 °C": {"r²SCAN": -57.0, "r²SCAN+rVV10": -58.9, "PBEsol": -55.8, "RPBE": -51.3}, "400 °C": {"r²SCAN": -31.0, "r²SCAN+rVV10": -32.1, "PBEsol": -30.4, "RPBE": -27.9}, "800 °C": {"r²SCAN": -19.0, "r²SCAN+rVV10": -19.7, "PBEsol": -18.7, "RPBE": -17.0}}, "in r²SCAN": {"form": "The guest is on a site of C, 0.0 Å from its centre.", "guest's nearest atoms' distances, Å": {"Zr": [2.54, 2.54, 2.54, 2.54, 2.54, 2.54]}, "guest's Bader charge, e": -0.95, "guest's Bader volume, Å³": 17.0, "quanta of the guest's vibrations, meV": [42, 42, 42], "relaxation volume, Å³": 10.3, "strain energy of the fixed cell, eV": 0.05, "atoms around the guest (x y z from it, Å)": "Zr -2.54 0.00 0.00; Zr 0.00 -2.54 0.00; Zr 0.00 0.00 2.54; Zr 0.00 0.00 -2.54; Zr 0.00 2.54 0.00; Zr 2.54 0.00 0.00; C 0.00 2.35 2.35; C 0.00 -2.35 -2.35; C 2.35 0.00 2.35; C 2.35 -2.35 0.00; C -2.35 0.00 -2.35; C -2.35 2.35 0.00; C 2.35 2.35 0.00; C 2.35 0.00 -2.35; C 0.00 2.35 -2.35; C -2.35 -2.35 0.00; C -2.35 0.00 2.35; C 0.00 -2.35 2.35"}}, "at the Zr vacancy": {"lone vacancy's formation energy, eV": {"r²SCAN": 8.07, "r²SCAN+rVV10": 8.36, "PBEsol": 7.74, "RPBE": 7.05}, "solution energy, with the making of the vacancy, eV": {"from Cl₂ gas": {"static": {"r²SCAN": 5.77, "r²SCAN+rVV10": 5.78, "PBEsol": 5.97, "RPBE": 5.89}, "with zero-point energies": {"r²SCAN": 5.81, "r²SCAN+rVV10": 5.82, "PBEsol": 6.01, "RPBE": 5.93}}, "from HCl, leaving H₂": {"static": {"r²SCAN": 6.74, "r²SCAN+rVV10": 6.75, "PBEsol": 6.91, "RPBE": 6.8}, "with zero-point energies": {"r²SCAN": 6.75, "r²SCAN+rVV10": 6.75, "PBEsol": 6.91, "RPBE": 6.81}}}, "binding energy, eV": {"static": {"r²SCAN": 4.95, "r²SCAN+rVV10": 5.14, "PBEsol": 4.61, "RPBE": 4.37}, "with zero-point energies": {"r²SCAN": 4.96, "r²SCAN+rVV10": 5.15, "PBEsol": 4.61, "RPBE": 4.38}}, "agreement": "r²SCAN, r²SCAN+rVV10, PBEsol and RPBE put the static binding energy from 4.37 to 5.14 eV, a spread of 16% of r²SCAN's value.", "log₁₀ of the vacancies per host atom that would trap half of the guests": {"100 °C": {"r²SCAN": -66.6, "r²SCAN+rVV10": -69.2, "PBEsol": -62.0, "RPBE": -58.7}, "400 °C": {"r²SCAN": -36.7, "r²SCAN+rVV10": -38.2, "PBEsol": -34.2, "RPBE": -32.4}, "800 °C": {"r²SCAN": -22.9, "r²SCAN+rVV10": -23.7, "PBEsol": -21.3, "RPBE": -20.2}}, "the lone vacancy, in r²SCAN": "Its lowest form found isn't the plain one. Sites with no atom of their own within 0.7 Å: Zr (0.0 Å from the emptied site), C (2.4 Å from the emptied site), C (2.4 Å from the emptied site). An atom of C (1.3 Å from the emptied site) lies off the sites, or shares one. An atom of C (1.3 Å from the emptied site) lies off the sites, or shares one.", "in r²SCAN": {"form": "The guest is on a site of C, 0.27 Å from its centre. Site with no atom of its own within 0.7 Å: Zr (2.1 Å from the guest). An atom of C (3.1 Å from the guest) lies off the sites, or shares one.", "guest's nearest atoms' distances, Å": {"Zr": [2.53, 2.53, 2.55, 2.55, 2.73], "C": [3.0, 3.09, 3.23, 3.27, 3.27]}, "guest's Bader charge, e": -0.85, "guest's Bader volume, Å³": 18.6, "quanta of the guest's vibrations, meV": [25, 42, 44], "relaxation volume, Å³": 9.1, "strain energy of the fixed cell, eV": 0.04, "atoms around the guest (x y z from it, Å)": "Zr 0.32 0.00 2.51; Zr 0.23 0.00 -2.52; Zr 0.24 -2.54 0.00; Zr 0.24 2.54 0.00; Zr 2.73 0.00 0.00; C -2.19 0.00 2.05; C -2.95 0.00 0.93; C -2.06 0.00 -2.50; C -2.05 2.54 0.01; C -2.05 -2.54 0.01; C 0.26 -2.36 -2.34; C 0.26 2.36 -2.34; C 0.26 2.35 2.35; C 0.26 -2.35 2.35; C 2.58 0.00 2.36"}}}, "run_times": ["a perfect crystal, relaxed in r²SCAN in VASP, 4 runs (2 atoms): 39 to 210 s each on 32 vCPUs (AMD EPYC, Intel Xeon).", "a perfect crystal, relaxed in PBEsol in VASP, 3 runs (2 atoms): 47 to 96 s each on 32 vCPUs (AMD EPYC, Intel Xeon).", "a perfect crystal, relaxed in RPBE in VASP, 3 runs (2 atoms): 35 to 82 s each on 32 vCPUs (AMD EPYC, Intel Xeon).", "a perfect crystal, relaxed in r²SCAN+rVV10 in VASP, 3 runs (2 atoms): 68 to 293 s each on 32 vCPUs (AMD EPYC).", "a reference gas, relaxed in r²SCAN in VASP, with its vibrations, 3 runs (2 atoms): 197 to 272 s each on 16 vCPUs (AMD EPYC).", "a reference gas, relaxed in PBEsol in VASP, with its vibrations, 3 runs (2 atoms): 118 to 195 s each on 16 vCPUs (AMD EPYC).", "a reference gas, relaxed in RPBE in VASP, with its vibrations, 3 runs (2 atoms): 90 to 118 s each on 16 vCPUs (AMD EPYC).", "a reference gas, relaxed in r²SCAN+rVV10 in VASP, with its vibrations, 3 runs (2 atoms): 550 to 918 s each on 16 vCPUs (AMD EPYC).", "single points in r²SCAN and r²SCAN+rVV10 in VASP, with Bader charges by critic2, and r²SCAN's levels on the fine mesh, 10 runs (127 to 129 atoms): 4,119 to 8,878 s each on 32 vCPUs (AMD EPYC, Intel Xeon).", "a PBEsol single point in VASP, on the coarse mesh, 10 runs (127 to 129 atoms): 794 to 1,503 s each on 16 vCPUs (AMD EPYC, Intel Xeon).", "a RPBE single point in VASP, on the coarse mesh, 10 runs (127 to 129 atoms): 856 to 1,711 s each on 16 vCPUs (AMD EPYC, Intel Xeon).", "a search for forms and paths with the learned potential PET-OMat-S 1.0, which only proposes structures (129 atoms): 4,253 s on 8 vCPUs (Intel Xeon).", "a search for forms and paths with the learned potential PET-MAD-S 1.6, which only proposes structures (129 atoms): 3,520 s on 8 vCPUs (Intel Xeon).", "the choice of the next runs, with any further paths from the learned potential PET-OMat-S 1.0, 13 runs: 9 to 997 s each on 4 vCPUs (AMD EPYC, Intel Xeon).", "a r²SCAN single point in VASP, to screen a proposed structure, 111 runs (127 to 129 atoms): 637 to 2,140 s each on 16 vCPUs (AMD EPYC, Intel Xeon).", "a r²SCAN relaxation in VASP, with the guest's force constants, 8 runs (128 to 129 atoms): 2,178 to 4,348 s each on 32 vCPUs (AMD EPYC).", "a r²SCAN search for a saddle in VASP, with the guest's force constants and a descent to its ends, 7 runs (129 atoms): 2,389 to 20,913 s each on 32 vCPUs (AMD EPYC).", "a r²SCAN search for a saddle in VASP, from an elastic band, with the guest's force constants and a descent to its ends (129 atoms): 9,108 s on 32 vCPUs (AMD EPYC).", "PBEsol single points in VASP, with and without spin, 4 runs (128 to 129 atoms): 2,045 to 2,867 s each on 16 vCPUs (AMD EPYC, Intel Xeon).", "a search for single sites' forms with the learned potential PET-MAD-S 1.6, which only proposes structures, 2 runs (127 atoms): 390 to 514 s each on 4 vCPUs (AMD EPYC).", "a search for single sites' forms with the learned potential PET-OMat-S 1.0, which only proposes structures, 2 runs (127 atoms): 307 to 367 s each on 4 vCPUs (AMD EPYC).", "a r²SCAN relaxation in VASP, 4 runs (127 atoms): 1,384 to 2,158 s each on 32 vCPUs (AMD EPYC, Intel Xeon).", "a search for the guest's forms at a vacancy with the learned potential PET-OMat-S 1.0, which only proposes structures, 4 runs (128 atoms): 91 to 238 s each on 8 vCPUs (Intel Xeon).", "a search for the guest's forms at a vacancy with the learned potential PET-MAD-S 1.6, which only proposes structures, 2 runs (128 atoms): 145 to 267 s each on 8 vCPUs (Intel Xeon)."]}